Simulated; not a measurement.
{"formula": "AgRhF5", "space_group": "C2/c", "property": "orbital make-up of the electronic states", "method": {"name": "r²SCAN, with Löwdin's projections of the states", "program": "our DFT code", "known_error": "In our tests on 61 crystals, our DFT code and VASP agreed within 0.05 eV on a centre and 1 point on a share nine times in ten, but another choice of orbitals often changes a share by 10 to 60% of itself, and typically moves a centre by 0.1 eV, or by 0.3 for an early metal's d and 0.7 for a metal's p."}, "notes": ["Our DFT code projects the states on free atoms' orbitals, made orthogonal by Löwdin's method, and our own script averages over energy, so counts and shares are approximate.", "A shell's centre is the mean energy of the middle 80% of its filled states, over all its element's atoms, and its marks are the means around their 10% and 90% points. Its count includes its share of the bonds, so a formally empty shell has one too.", "What a shell has below the lowest energy that is counted, as in the 2s bands of N, O and F, is left out, so its count can be short.", "Energies are from the Fermi level, and states are counted down to −12 eV. A shell may have gaps between its marks, so its centre is a mean and needn't be a level. Weight in a distant band can pull a mark far out, and the centre too.", "Densities of states are of both spins, and are converged to about 5%, except beside narrow peaks and in dips. Those at the Fermi level are averaged over about 0.1 eV, so beside a steep edge they take in its tail.", "The rest of the states lies in shells that aren't named, such as most elements' outer s, or in no orbital, as between the atoms. Most metals' empty p shells aren't projected on, so their neighbours' counts and shares take in part of that weight.", "The remaining notes are on the crystal's structure and ground state.", "Without a U, r²SCAN can turn an insulating oxide or halide with moments into a metal.", "r²SCAN can give a metal moments that are too large, or that the real one lacks, and can choose the wrong order."], "caution": "The crystal's structure or ground state is in some doubt; see the notes after the results.", "values": {"filled_shells": {"Ag 4d": {"electrons_per_atom": 9.7, "centre_eV": -1.62, "lower_mark_eV": -3.7, "upper_mark_eV": -0.6}, "Rh 4d": {"electrons_per_atom": 6.8, "centre_eV": -3.17, "lower_mark_eV": -6.9, "upper_mark_eV": -0.5}, "F 2p": {"electrons_per_atom": 5.5, "centre_eV": -4.49, "lower_mark_eV": -6.5, "upper_mark_eV": -2.1}}, "states_at_the_fermi_level_per_eV_per_atom": 0.31, "mean_states_per_eV_per_atom_in_ranges_from_the_fermi_level": {"−1.5 to 0 eV": 0.83, "−0.3 to 0 eV": 0.48, "0 to 0.3 eV": 0.44, "0 to 1.5 eV": 0.14}, "shares_at_the_fermi_level_percent": {"Rh 4d": 45, "F 2p": 30, "Ag 4d": 23, "the rest": 2}, "states_at_the_fermi_level_per_eV_per_atom_of_its_element": {"Ag 4d": 0.5, "Rh 4d": 0.98, "F 2p": 0.13}}, "structure": {"cell": {"a": 7.669, "b": 7.733, "c": 7.383, "beta": 116.87}, "sites": [["Ag", "4a", 0, 0, 0], ["Rh", "4b", 0, 0.5, 0], ["F", "4e", 0, 0.4062, 0.25], ["F", "8f", 0.061, 0.2696, 0.9554], ["F", "8f", 0.2237, 0.049, 0.3565]], "relaxed_in": "r²SCAN", "starting_structure": "a guess, made by putting other elements into another crystal's structure, and relaxing or resizing it with learned potentials"}, "ground_state": {"method": "r²SCAN", "program": "our DFT code", "energy_above_hull_meV_per_atom": 7, "magnetic_order": "ferromagnetic", "kind_of_order_is_decided_in_this_method": false}, "notes_on_the_results": {"notes": ["Within 1.5 eV of the Fermi level the density of states, per eV and atom and averaged over about 0.1 eV, is highest (1.62) at the lower end of that range. Unaveraged, it is under 0.002, as in a gap or a very light band, from about +0.37 to +1.07 eV.", "The remaining notes are on the crystal's structure and ground state.", "The magnetic order is undecided, since the lowest states are too close to rank with confidence.", "The ground state leaves out spin–orbit coupling, which is strong on Rh, and can change or remove the moments, and with them the order and any gap."]}, "run_times": {"this_property": ["Our DFT code, r²SCAN single point with density of states (14 atoms, 294 k-points, 1,690-point k-mesh for the density of states, spin-polarised): 86 s on 16 vCPUs (AMD EPYC)."]}}